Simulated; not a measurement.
{"property": "how strain changes a point defect's energies", "host": "silicon", "formula": "Si", "defect": "Os on a site of Si", "symbol": "Os_Si", "method": "Plane-wave PAW DFT, in a supercell of 256 sites with one k-point away from Γ, Gaussian smearing of 0.01 eV and no symmetry, at 0 K and without vibrations, dispersion or spin–orbit coupling. Each charge starts from its own lowest site, structure and spin, which a search of many sites, rebonded shapes and random moves had found in r²SCAN and HSE06, without strain. HSE06 relaxed the atoms to 0.005 eV/Å without strain, and to 0.01 at each strain of the series. DD-r²SCAN and r²SCAN each moved the atoms again, without strain. Each method has its own lattice and elastic constants, and its cutoff's middle is 390 eV in HSE06, 570 eV in DD-r²SCAN and 570 eV in r²SCAN. DD-r²SCAN is a dielectric-dependent global hybrid on r²SCAN, whose 8.5% of exact exchange is the inverse of r²SCAN's optical permittivity. G₀W₀ gives only the slope of the host's gap, on r²SCAN's orbitals and lattice and among 6×6×6 k-points, and warned that its gap or screening isn't converged. Each relaxed cell was searched for lower electronic states. A strained one starts from the unstrained structure and magnetic order, so another form may come lower under strain. Dipoles come from the stress less the perfect supercell's, averaged over the defect's own symmetry.", "known_error": "Against measurements, and as a share of their mean size, HSE06 missed the volumes of 12 dopants in Si, Ge, GaAs and diamond by 20% on average, the pressure shifts of 16 levels in Si, Ge, GaAs and InP by 19%, and the traceless dipoles of 6 defects in Si and diamond by 26%, with every clear sign right. Most of those levels' shifts are largely the band's own. No other host was checked, and so no oxide or nitride.", "definitions": "Strain and stress are positive in tension. The conventional cell's a lies along x and its b in the plane of x and y, and tensors are listed as xx, yy, zz, yz, xz and xy. The elastic dipole is minus the formation energy's slope in the strain, with the atoms' chemical potentials fixed. The relaxation volume is that energy's slope in the pressure, where 1 Å³ is 6.24 meV/GPa. It's the crystal's change of volume at a fixed number of sites. An atom's listed neighbours are only its nearest, and may leave out bonds that are over about a tenth longer. Under biaxial strain the crystal is a film on the named plane with a free face, and under uniaxial stress a bar along the named direction with free sides, both by linear elasticity.", "notes": [], "host_crystal": {"space_group": "Fd-3m", "a_b_c_Å": {"HSE06": [5.439, 5.439, 5.439], "DD-r²SCAN": [5.438, 5.438, 5.438], "r²SCAN": [5.444, 5.444, 5.444]}, "volume_per_atom_Å3": {"HSE06": 20.11, "DD-r²SCAN": 20.1, "r²SCAN": 20.17}, "bulk_modulus_GPa": {"HSE06": 98, "DD-r²SCAN": 99, "r²SCAN": 97}, "elastic_constants_in_HSE06_GPa": {"C11": 169, "C12": 63, "C44": 81}, "band_gap_eV": {"HSE06": 1.14, "DD-r²SCAN": 1.13, "r²SCAN": 0.77}, "gap_under_pressure_meV_per_GPa": {"HSE06": -17.8, "DD-r²SCAN": -17.0, "r²SCAN": -17.7, "G₀W₀": -15.4}}, "states": [{"charge": 0, "net_spin_μB": 0, "structure_in_HSE06": {"point_group_within_0.04_Å": "-43m", "in_words": "One Os has 4 Si at 2.32 Å, and lies on a site of Si, which in the perfect crystal has 4 neighbours at a mean 2.35 Å.", "nearest_atoms_Å": ["Os 0.00 0.00 0.00", "Si 1.34 1.34 1.34", "Si 1.34 -1.34 -1.34", "Si -1.34 1.34 -1.34", "Si -1.34 -1.34 1.34"]}, "Bader_charges_and_volumes_in_HSE06": "Os -1.99 e and 31.4 Å³", "elastic_dipole_eV": {"HSE06": [-1.1, -1.1, -1.1, 0.0, 0.0, 0.0], "DD-r²SCAN": [-1.1, -1.1, -1.1, 0.0, 0.0, 0.0], "r²SCAN": [-1.1, -1.1, -1.1, 0.0, 0.0, 0.0]}, "relaxation_volume_Å3": {"HSE06": -1.8, "DD-r²SCAN": -1.7, "r²SCAN": -1.8}, "slopes_of_the_formation_energy": {"meV_per_%_of_biaxial_strain": {"(0 0 1)": {"HSE06": 14, "DD-r²SCAN": 13, "r²SCAN": 13}}, "meV_per_%_of_strain_under_uniaxial_stress": {"[1 1 0]": {"HSE06": 6, "DD-r²SCAN": 6, "r²SCAN": 6}}}}], "agreement_of_the_methods": "Each of the defect's volumes and slopes has 3 methods. Of the 2 that aren't close to zero, they agree on every sign, and their range is a median 2% of the largest size.", "series_in_HSE06": {"hydrostatic_pressure": {"volume_change_%": [-1.5, 0.0, 1.5], "pressure_GPa": [1.52, 0.0, -1.42], "band_gap_eV": [1.109, 1.136, 1.162], "charge_0": {"change_in_formation_energy_meV": [-16, 0, 16], "mean_distance_from_Os_to_its_4_nearest_Si_Å": [2.31, 2.318, 2.326]}}, "biaxial_strain_on_(0 0 1)": {"strain_%": [-2.0, -1.0, 0.0, 1.0, 2.0], "stress_GPa": [-3.92, -1.9, 0.0, 1.8, 3.49], "volume_change_per_unit_strain": 1.26, "band_gap_eV": [0.89, 1.015, 1.136, 0.965, 0.799], "charge_0": {"change_in_formation_energy_meV": [-38, -16, 0, 12, 20], "mean_distance_from_Os_to_its_4_nearest_Si_Å": [2.305, 2.311, 2.318, 2.325, 2.332]}}, "uniaxial_stress_along_[1 1 0]": {"strain_%": [-1.0, 0.0, 1.0], "stress_GPa": [-1.76, 0.0, 1.7], "volume_change_per_unit_strain": 0.59, "band_gap_eV": [1.027, 1.136, 1.048], "charge_0": {"change_in_formation_energy_meV": [-8, 0, 5], "mean_distance_from_Os_to_its_4_nearest_Si_Å": [2.315, 2.318, 2.321]}}}, "run_times": ["HSE06 relaxation and search for lower states of the perfect supercell, in the DFT code (256 atoms): 30 s on one H200.", "HSE06 relaxation and search for lower states, in the DFT code (256 atoms): 40 s on one H200.", "HSE06 relaxations and searches for lower states under strain of the perfect supercell, in the DFT code, 2 runs (256 atoms): 59 to 105 s each on one H100.", "HSE06 relaxations and searches for lower states under strain of the perfect supercell, in the DFT code (256 atoms): 61 s on one H200.", "HSE06 relaxations and searches for lower states under strain, in the DFT code (256 atoms): 298 s on one H200.", "DD-r²SCAN relaxation and search for lower states of the perfect supercell, in the DFT code (256 atoms): 62 s on one H200.", "DD-r²SCAN relaxation and search for lower states, in the DFT code (256 atoms): 79 s on one H200.", "r²SCAN relaxation and search for lower states of the perfect supercell, in the DFT code (256 atoms): 229 s on 16 vCPUs (AMD EPYC).", "r²SCAN relaxation and search for lower states, in the DFT code (256 atoms): 540 s on 16 vCPUs (AMD EPYC)."]}